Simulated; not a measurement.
{"series": "On metals with an adatom, a metal atom takes 2 acac", "what_changes": "the surface", "about": "These values are gathered from the members' own records, and the series may have further members that aren't given here. A pair of members is compared in the methods that have both. The methods disagree on it if two put it in opposite orders, each by more than any stated margin, and it's otherwise too close to tell if one is within that margin. Signs are counted likewise. A percentage is null where the mean size is within the margin. Agreement between methods doesn't show that they're right.", "quantities": [{"quantity": "the energy to take up the last ligand from its acid, in eV", "methods_and_checks": ["A model of a step in thermal atomic layer etching. Materials and reagents are varied systematically, so this pair needn't be a known or workable etch. Each value is the energy of its equation's right side less the left, so a large positive one is a very unfavourable step. What isn't in square brackets is a gas. Each gas is the one written molecule, though some would condense or form dimers, as those of Al and Ga do strongly. Plane-wave PAW DFT, with no zero-point terms. Learned potentials proposed the structures, r²SCAN+rVV10 converged them, and any other method is a single point on those. RPBE has no dispersion term, so can put a state that dispersion binds, as it does a large adsorbed molecule, far too high. This sort of step hasn't been checked against measurements on surfaces."], "members": [{"member": "Co(0001) with an adatom", "note": "[Co with 1 acac] + Hacac → [Co with 2 acac] + 0.5 H₂. A ligand's carbon atoms bond to the terrace. The surface has reduced one acac or more, by their Bader charges. acac is acetylacetonate. By a learned potential, the surface with 2 acac on its Co atom is metastable by about 0.9 eV. Its own record lists a doubt.", "r²SCAN+rVV10": -1.94, "rev-vdW-DF2": -1.35, "RPBE": 1.84}, {"member": "Cu(111) with an adatom", "note": "[Cu with 1 acac] + Hacac → [Cu with 2 acac] + 0.5 H₂. acac is acetylacetonate. Its own record lists a doubt.", "r²SCAN+rVV10": -0.67, "rev-vdW-DF2": -0.22, "RPBE": 1.51}, {"member": "Ir(111) with an adatom", "note": "[Ir with 1 acac] + Hacac → [Ir with 2 acac] + 0.5 H₂. A ligand's carbon atoms bond to the terrace. acac is acetylacetonate.", "r²SCAN+rVV10": -1.63, "rev-vdW-DF2": -1.16, "RPBE": 1.13}, {"member": "Mo(110) with an adatom", "note": "[Mo with 1 acac] + Hacac → [Mo with 2 acac] + 0.5 H₂. A ligand's carbon atoms bond to the terrace. The surface has reduced one acac or more, by their Bader charges. acac is acetylacetonate. By a learned potential, the surface with 1 acac on its Mo atom is metastable by about 1.5 eV.", "r²SCAN+rVV10": -4.27, "rev-vdW-DF2": -3.75, "RPBE": -1.6}, {"member": "Rh(111) with an adatom", "note": "[Rh with 1 acac] + Hacac → [Rh with 2 acac] + 0.5 H₂. A ligand's carbon atoms bond to the terrace. acac is acetylacetonate. Its own record lists a doubt.", "r²SCAN+rVV10": -2.38, "rev-vdW-DF2": -1.85, "RPBE": 0.53}, {"member": "Ru(0001) with an adatom", "note": "[Ru with 1 acac] + Hacac → [Ru with 2 acac] + 0.5 H₂. A ligand's carbon atoms bond to the terrace. acac is acetylacetonate. Its own record lists a doubt.", "r²SCAN+rVV10": -2.16, "rev-vdW-DF2": -1.73, "RPBE": 1.19}], "agreement": {"margin": 0.03, "rev-vdW-DF2 against r²SCAN+rVV10": {"on_each_member's_sign": {"agree": 6, "disagree": 0}, "on_each_pair's_order": {"agree": 15, "disagree": 0}, "mean_difference": 0.498, "mean_absolute_difference_as_percent_of_the_mean_size": 22.9, "mean_absolute_difference_in_changes_between_members_as_percent_of_their_mean_size": 5.3}, "RPBE against r²SCAN+rVV10": {"on_each_member's_sign": {"agree": 1, "disagree": 5}, "on_each_pair's_order": {"agree": 12, "disagree": 3}, "mean_difference": 2.94, "mean_absolute_difference_as_percent_of_the_mean_size": 135.2, "mean_absolute_difference_in_changes_between_members_as_percent_of_their_mean_size": 49.8}}}, {"quantity": "the energy for the atom to leave with its ligands, in eV", "methods_and_checks": ["A model of a step in thermal atomic layer etching. Materials and reagents are varied systematically, so this pair needn't be a known or workable etch. Each value is the energy of its equation's right side less the left, so a large positive one is a very unfavourable step. What isn't in square brackets is a gas. Each gas is the one written molecule, though some would condense or form dimers, as those of Al and Ga do strongly. Plane-wave PAW DFT, with no zero-point terms. Learned potentials proposed the structures, r²SCAN+rVV10 converged them, and any other method is a single point on those. RPBE has no dispersion term, so can put a state that dispersion binds, as it does a large adsorbed molecule, far too high. This sort of step hasn't been checked against measurements on surfaces."], "members": [{"member": "Co(0001) with an adatom", "note": "[Co with 2 acac] → [flat surface] + Co(acac)₂. A ligand's carbon atoms bond to the terrace. The surface has reduced one acac or more, by their Bader charges. In r²SCAN+rVV10 another spin of Co(acac)₂ lies within 0.3 eV, which the other methods didn't calculate and may prefer. By a learned potential, the surface with 2 acac on its Co atom is metastable by about 0.9 eV. Its own record lists a doubt.", "r²SCAN+rVV10": 3.36, "rev-vdW-DF2": 2.76, "RPBE": -1.31}, {"member": "Cu(111) with an adatom", "note": "[Cu with 2 acac] → [flat surface] + Cu(acac)₂. Its own record lists a doubt.", "r²SCAN+rVV10": 1.95, "rev-vdW-DF2": 1.46, "RPBE": -1.07}, {"member": "Ir(111) with an adatom", "note": "[Ir with 2 acac] → [flat surface] + Ir(acac)₂. A ligand's carbon atoms bond to the terrace.", "r²SCAN+rVV10": 4.26, "rev-vdW-DF2": 3.64, "RPBE": 0.75}, {"member": "Mo(110) with an adatom", "note": "[Mo with 2 acac] → [flat surface] + Mo(acac)₂. A ligand's carbon atoms bond to the terrace. The surface has reduced one acac or more, by their Bader charges. By a learned potential, the surface with 2 acac on its Mo atom is metastable by about 0.6 eV.", "r²SCAN+rVV10": 7.76, "rev-vdW-DF2": 7.54, "RPBE": 3.22}, {"member": "Rh(111) with an adatom", "note": "[Rh with 2 acac] → [flat surface] + Rh(acac)₂. A ligand's carbon atoms bond to the terrace. Its own record lists a doubt.", "r²SCAN+rVV10": 4.43, "rev-vdW-DF2": 3.67, "RPBE": -0.08}, {"member": "Ru(0001) with an adatom", "note": "[Ru with 2 acac] → [flat surface] + Ru(acac)₂. A ligand's carbon atoms bond to the terrace. Its own record lists a doubt.", "r²SCAN+rVV10": 4.58, "rev-vdW-DF2": 4.18, "RPBE": 0.25}], "agreement": {"margin": 0.03, "all methods but RPBE": {"on_each_member's_sign": {"agree": 6, "disagree": 0}, "on_each_pair's_order": {"agree": 14, "disagree": 0, "too_close_to_tell": 1}}, "all methods": {"on_each_member's_sign": {"agree": 3, "disagree": 3}, "on_each_pair's_order": {"agree": 12, "disagree": 3}}, "rev-vdW-DF2 against r²SCAN+rVV10": {"on_each_member's_sign": {"agree": 6, "disagree": 0}, "on_each_pair's_order": {"agree": 14, "disagree": 0, "too_close_to_tell": 1}, "mean_difference": -0.515, "mean_absolute_difference_as_percent_of_the_mean_size": 11.7, "mean_absolute_difference_in_changes_between_members_as_percent_of_their_mean_size": 10.6}, "RPBE against r²SCAN+rVV10": {"on_each_member's_sign": {"agree": 3, "disagree": 3}, "on_each_pair's_order": {"agree": 12, "disagree": 3}, "mean_difference": -4.1, "mean_absolute_difference_as_percent_of_the_mean_size": 93.3, "mean_absolute_difference_in_changes_between_members_as_percent_of_their_mean_size": 35.0}}}, {"quantity": "the energy of the whole removal from this site, in eV", "methods_and_checks": ["A model of a step in thermal atomic layer etching. Materials and reagents are varied systematically, so this pair needn't be a known or workable etch. Each value is the energy of its equation's right side less the left, so a large positive one is a very unfavourable step. What isn't in square brackets is a gas. Each gas is the one written molecule, though some would condense or form dimers, as those of Al and Ga do strongly. Plane-wave PAW DFT, with no zero-point terms. Learned potentials proposed the structures, r²SCAN+rVV10 converged them, and any other method is a single point on those. RPBE has no dispersion term, so can put a state that dispersion binds, as it does a large adsorbed molecule, far too high. This sort of step hasn't been checked against measurements on surfaces."], "members": [{"member": "Co(0001) with an adatom", "note": "[surface] + 2 Hacac → [flat surface] + Co(acac)₂ + H₂. In r²SCAN+rVV10 another spin of Co(acac)₂ lies within 0.3 eV, which the other methods didn't calculate and may prefer. Its own record lists a doubt.", "r²SCAN+rVV10": -0.52, "rev-vdW-DF2": 0.07, "RPBE": 0.0}, {"member": "Cu(111) with an adatom", "note": "[surface] + 2 Hacac → [flat surface] + Cu(acac)₂ + H₂. Its own record lists a doubt.", "r²SCAN+rVV10": 0.07, "rev-vdW-DF2": 0.44, "RPBE": 0.47}, {"member": "Ir(111) with an adatom", "note": "[surface] + 2 Hacac → [flat surface] + Ir(acac)₂ + H₂.", "r²SCAN+rVV10": 0.61, "rev-vdW-DF2": 0.76, "RPBE": 0.81}, {"member": "Mo(110) with an adatom", "note": "[surface] + 2 Hacac → [flat surface] + Mo(acac)₂ + H₂.", "r²SCAN+rVV10": 0.43, "rev-vdW-DF2": 1.09, "RPBE": 0.84}, {"member": "Rh(111) with an adatom", "note": "[surface] + 2 Hacac → [flat surface] + Rh(acac)₂ + H₂. Its own record lists a doubt.", "r²SCAN+rVV10": 0.33, "rev-vdW-DF2": 0.42, "RPBE": 0.57}, {"member": "Ru(0001) with an adatom", "note": "[surface] + 2 Hacac → [flat surface] + Ru(acac)₂ + H₂. Its own record lists a doubt.", "r²SCAN+rVV10": 0.56, "rev-vdW-DF2": 0.85, "RPBE": 0.79}], "agreement": {"margin": 0.03, "all methods but RPBE": {"on_each_member's_sign": {"agree": 5, "disagree": 1}, "on_each_pair's_order": {"agree": 11, "disagree": 3, "too_close_to_tell": 1}}, "all methods": {"on_each_member's_sign": {"agree": 5, "disagree": 1}, "on_each_pair's_order": {"agree": 11, "disagree": 3, "too_close_to_tell": 1}}, "rev-vdW-DF2 against r²SCAN+rVV10": {"on_each_member's_sign": {"agree": 5, "disagree": 1}, "on_each_pair's_order": {"agree": 11, "disagree": 3, "too_close_to_tell": 1}, "mean_difference": 0.358, "mean_absolute_difference_as_percent_of_the_mean_size": 85.3, "mean_absolute_difference_in_changes_between_members_as_percent_of_their_mean_size": 58.9}, "RPBE against r²SCAN+rVV10": {"on_each_member's_sign": {"agree": 5, "disagree": 0, "too_close_to_tell": 1}, "on_each_pair's_order": {"agree": 12, "disagree": 1, "too_close_to_tell": 2}, "mean_difference": 0.333, "mean_absolute_difference_as_percent_of_the_mean_size": 79.4, "mean_absolute_difference_in_changes_between_members_as_percent_of_their_mean_size": 31.9}}}, {"quantity": "the energy of the whole removal from the bulk crystal, in eV", "methods_and_checks": ["A model of a step in thermal atomic layer etching. Materials and reagents are varied systematically, so this pair needn't be a known or workable etch. Each value is the energy of its equation's right side less the left, so a large positive one is a very unfavourable step. What isn't in square brackets is a gas. Each gas is the one written molecule, though some would condense or form dimers, as those of Al and Ga do strongly. Plane-wave PAW DFT, with no zero-point terms. Learned potentials proposed the structures, r²SCAN+rVV10 converged them, and any other method is a single point on those. RPBE has no dispersion term, so can put a state that dispersion binds, as it does a large adsorbed molecule, far too high. This sort of step hasn't been checked against measurements on surfaces."], "members": [{"member": "Co(0001) with an adatom", "note": "[Co's share of the crystal] + 2 Hacac → Co(acac)₂ + H₂. In r²SCAN+rVV10 another spin of Co(acac)₂ lies within 0.3 eV, which the other methods didn't calculate and may prefer. It doesn't depend on the face. Its own record lists a doubt.", "r²SCAN+rVV10": 0.33, "rev-vdW-DF2": 1.15, "RPBE": 0.84}, {"member": "Cu(111) with an adatom", "note": "[Cu's share of the crystal] + 2 Hacac → Cu(acac)₂ + H₂. It doesn't depend on the face. Its own record lists a doubt.", "r²SCAN+rVV10": 1.04, "rev-vdW-DF2": 1.27, "RPBE": 1.19}, {"member": "Ir(111) with an adatom", "note": "[Ir's share of the crystal] + 2 Hacac → Ir(acac)₂ + H₂. It doesn't depend on the face.", "r²SCAN+rVV10": 2.75, "rev-vdW-DF2": 2.74, "RPBE": 2.6}, {"member": "Mo(110) with an adatom", "note": "[Mo's share of the crystal] + 2 Hacac → Mo(acac)₂ + H₂. It doesn't depend on the face.", "r²SCAN+rVV10": 1.36, "rev-vdW-DF2": 1.97, "RPBE": 1.61}, {"member": "Rh(111) with an adatom", "note": "[Rh's share of the crystal] + 2 Hacac → Rh(acac)₂ + H₂. It doesn't depend on the face. Its own record lists a doubt.", "r²SCAN+rVV10": 1.92, "rev-vdW-DF2": 2.04, "RPBE": 1.87}, {"member": "Ru(0001) with an adatom", "note": "[Ru's share of the crystal] + 2 Hacac → Ru(acac)₂ + H₂. It doesn't depend on the face. Its own record lists a doubt.", "r²SCAN+rVV10": 2.29, "rev-vdW-DF2": 2.58, "RPBE": 2.38}], "agreement": {"margin": 0.03, "all methods but RPBE": {"on_each_member's_sign": {"agree": 6, "disagree": 0}, "on_each_pair's_order": {"agree": 15, "disagree": 0}}, "all methods": {"on_each_member's_sign": {"agree": 6, "disagree": 0}, "on_each_pair's_order": {"agree": 15, "disagree": 0}}, "rev-vdW-DF2 against r²SCAN+rVV10": {"on_each_member's_sign": {"agree": 6, "disagree": 0}, "on_each_pair's_order": {"agree": 15, "disagree": 0}, "mean_difference": 0.343, "mean_absolute_difference_as_percent_of_the_mean_size": 21.5, "mean_absolute_difference_in_changes_between_members_as_percent_of_their_mean_size": 34.6}, "RPBE against r²SCAN+rVV10": {"on_each_member's_sign": {"agree": 6, "disagree": 0}, "on_each_pair's_order": {"agree": 15, "disagree": 0}, "mean_difference": 0.133, "mean_absolute_difference_as_percent_of_the_mean_size": 12.4, "mean_absolute_difference_in_changes_between_members_as_percent_of_their_mean_size": 26.0}}}]}